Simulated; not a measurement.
{"formula": "CuGeIrS4", "space_group": "Imma", "property": "Bader charges", "method": {"name": "r²SCAN, with Bader's analysis of the density", "program": "our DFT code", "known_error": "In our tests on over 100 crystals, our DFT code's and VASP's mean charges of an element differed by 0.01 e in the median, and by about 0.3 e at most, in perchlorates, where our DFT code's match a calculation with all the electrons."}, "notes": ["Sites are numbered by element in the order of the structure's list, and are given only where an element's atoms differ by 0.05 e or more.", "A Bader charge is not an oxidation state: in a salt it's usually smaller, and in an alloy it also counts how the atoms share the space.", "Our own script averages the atoms' charges, and gives any maximum of the density on a bond between two like atoms of a non-metal or metalloid to those atoms.", "The values leave out spin–orbit coupling.", "The remaining notes are on the crystal's structure and ground state.", "r²SCAN puts Cu's and Ag's filled d levels too high, so such a compound's gap is typically 0.6 to 1.1 eV too narrow, and can close."], "structure": {"cell": {"a": 6.984, "b": 7.114, "c": 9.802}, "sites": [["Cu", "4e", 0, 0.25, 0.6214], ["Ge", "4c", 0.25, 0.25, 0.25], ["Ir", "4a", 0, 0, 0], ["S", "8h", 0, 0.0109, 0.2407], ["S", "8i", 0.2246, 0.25, 0.0076]], "relaxed_in": "r²SCAN", "starting_structure": "a guess, made by putting other elements into another crystal's structure, and relaxing or resizing it with learned potentials"}, "values": {"mean_charges_e": {"Cu": 0.57, "Ge": 1.35, "Ir": 0.64, "S": -0.64}, "charges_of_unlike_sites_e": {"S1": -0.7, "S2": -0.58}, "mean_basin_volumes_Å3": {"Cu": 14.3, "Ge": 11.1, "Ir": 15.3, "S": 20.3}}, "ground_state": {"method": "r²SCAN", "program": "our DFT code", "energy_above_hull_meV_per_atom": 0, "magnetic_order": "none"}, "run_times": {"this_property": ["Our DFT code, r²SCAN single point with Bader charges (14 atoms, 180 k-points): 25 s on 4 vCPUs (AMD EPYC)."]}}